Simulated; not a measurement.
{"formula": "Sr2Mg3Si4", "space_group": "C2/m", "property": "orbital make-up of the electronic states", "method": {"name": "r²SCAN, with Löwdin's projections of the states", "program": "our DFT code", "known_error": "In our tests on 61 crystals, our DFT code and VASP agreed within 0.05 eV on a centre and 1 point on a share nine times in ten, but another choice of orbitals often changes a share by 10 to 60% of itself, and typically moves a centre by 0.1 eV, or by 0.3 for an early metal's d and 0.7 for a metal's p."}, "notes": ["Our DFT code projects the states on free atoms' orbitals, made orthogonal by Löwdin's method, and our own script averages over energy, so counts and shares are approximate.", "A shell's centre is the mean energy of the middle 80% of its filled states, over all its element's atoms, and its marks are the means around their 10% and 90% points. Its count includes its share of the bonds, so a formally empty shell has one too.", "Energies are from the Fermi level, and states are counted down to −17 eV. A shell may have gaps between its marks, so its centre is a mean and needn't be a level. Weight in a distant band can pull a mark far out, and the centre too.", "Densities of states are of both spins, and are converged to about 5%, except beside narrow peaks and in dips. Those at the Fermi level are averaged over about 0.1 eV, so beside a steep edge they take in its tail.", "The rest of the states lies in shells that aren't named, such as most elements' outer s, or in no orbital, as between the atoms. Most metals' empty p shells aren't projected on, so their neighbours' counts and shares take in part of that weight.", "The empty d shell of Sr is projected on for the shares, and not for the counts.", "The d shell of Sr is wide enough to take in part of the neighbours' states, so its weight at the Fermi level can be too high."], "structure": {"cell": {"a": 12.032, "b": 4.494, "c": 15.184, "beta": 94.77}, "sites": [["Sr", "4i", 0.0548, 0, 0.3651], ["Sr", "4i", 0.1509, 0, 0.0907], ["Mg", "4i", 0.1135, 0, 0.8475], ["Mg", "4i", 0.2219, 0, 0.569], ["Mg", "4i", 0.3318, 0, 0.2953], ["Si", "4i", 0.289, 0, 0.7481], ["Si", "4i", 0.4016, 0, 0.4714], ["Si", "4i", 0.4331, 0, 0.0543], ["Si", "4i", 0.4845, 0, 0.7943]], "relaxed_in": "r²SCAN", "starting_structure": "a guess, made by putting other elements into another crystal's structure, and relaxing or resizing it with learned potentials"}, "values": {"filled_shells": {"Si 3p": {"electrons_per_atom": 3.8, "centre_eV": -3.04, "lower_mark_eV": -6.2, "upper_mark_eV": -1.2}}, "states_at_the_fermi_level_per_eV_per_atom": 0.28, "mean_states_per_eV_per_atom_in_ranges_from_the_fermi_level": {"−1.5 to 0 eV": 0.23, "−0.3 to 0 eV": 0.19, "0 to 0.3 eV": 0.36, "0 to 1.5 eV": 0.4}, "shares_at_the_fermi_level_percent": {"Sr 4d": 37, "Si 3p": 29, "the rest": 34}, "states_at_the_fermi_level_per_eV_per_atom_of_its_element": {"Sr 4d": 0.47, "Si 3p": 0.18}}, "ground_state": {"method": "r²SCAN", "program": "our DFT code", "energy_above_hull_meV_per_atom": 2, "magnetic_order": "none"}, "notes_on_the_results": {"notes": ["Within 1.5 eV of the Fermi level the density of states, per eV and atom and averaged over about 0.1 eV, is highest (0.47) at +1.05 eV. Within 1.5 eV of the Fermi level it is lowest (0.12) at −0.45 eV."]}, "run_times": {"this_property": ["Our DFT code, r²SCAN single point with density of states, 2 runs (18 atoms, 243 k-points, 1,280-point k-mesh for the density of states): 77 to 85 s each on 16 vCPUs (AMD EPYC).", "Of these, the runs added for the analysis of the shells (methods run: r²SCAN) used 21 vCPU-minutes.", "Of these, the runs added for the analysis of the Fermi level (methods run: r²SCAN) used 23 vCPU-minutes.", "A calculation may also rest on runs that weren't added for it."]}}